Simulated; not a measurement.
{"film": "amorphous In–Ga–Zn oxide (In:Ga:Zn = 3:1:2)", "defect": "an oxygen vacancy", "series": "Oxygen vacancies in amorphous In–Ga–Zn oxide (In:Ga:Zn = 3:1:2), from site to site", "method": "Plane-wave PAW DFT in our DFT code, at the one k-point (¼, ¼, ¼) and at the film's own fixed lattice. r²SCAN found the structures, with the middle of a smooth cutoff at 330 eV in the searches and then at 540 eV. HSE06, DD-PBE0 and HISS are single points at those structures, at 510 eV. DD-PBE0 has 1/ε∞ = 0.26 of exact exchange, by the film's calculated ε∞, and HISS is a double range-separated hybrid. An even number of electrons was relaxed without spin, and then tested for a lower magnetic state in r²SCAN, but in the hybrids only at saddles with a narrow gap. \"HSE06, relaxed\" is no single point, but has each structure converged again in HSE06. At each charge DFT relaxed starting structures about the site, and for a full shell that stayed there a learned potential proposed more. The lowest form at the site was taken, which needn't be the lowest in the cell. Where hops were searched, it then settled, step by step, into any lower minimum that it reaches with its electrons kept, either over less than 0.2 eV or, if that minimum is no hop away, by a way no higher than its lowest hop. Values are for the settled form unless they say otherwise. A vacancy lies at that O site of the perfect film which is left over when all O are matched to those by the least movement, so it can move while trapped electrons stay on some of the same metals. An ionised one often settles at another site, and its main level then includes that move. Annealing, which wasn't done, would let an ionised one find lower sites and the glass close up further about it, and so raise its levels. A hop moves an O or H by over 1.5 Å to another site, or changes what an H is bonded to. It keeps any trapped electrons at every minimum and saddle on its way, and in r²SCAN has a barrier back of at least 0.15 eV. Its barrier is r²SCAN's highest saddle over the start, with no zero-point energy or correction for images. Where it has several, those within 0.1 eV of that one were tested too, and some lower ones, as where its prefactor is large. Its rate adds the waiting time over any of them that lengthens the wait by a quarter or more in some method. An untested one may still be the slowest. A rate is along that one way, and counts no time in any minimum but the start. A hop's end may fall further. A single hop may be undone, so these aren't the activation energies of diffusion. Climbing-image nudged elastic bands (NEBs) ran towards the likeliest neighbouring minima. A saddle was sought at each hump, and any that converged was relaxed down both sides, until saddles, or NEBs with no hump, joined the two ends, or a few rounds had run. The lowest hops found are given, with each sort of end in turn. Rates are from harmonic transition-state theory with quantum modes and no thermal expansion, times Skodje and Truhlar's tunnelling factor for a parabolic barrier. A prefactor is one saddle's rate divided by exp(−barrier/kT), so it includes the zero-point energy, which the barrier leaves out. Every method's rate has r²SCAN's prefactor, in which any other mode within 15 cm⁻¹ of zero counts as 15. The modes are the whole cell's, at the lower cutoff. Structures and charges are r²SCAN's. In, Ga and Zn count as bonded to O within 2.65, 2.35 and 2.5 Å, and to H within 2.45, 2.2 and 2.25. A bond to O is broken or made if it passes that by 0.15 Å on both sides. Coordinates are in Å from the O, the vacant site, the H or the middle of two H.", "film's_making": "The film is modelled by 7 cubic, periodic and stoichiometric cells of 168 atoms, with no surface and no hydrogen of their own. A learned potential cooled each from a melt, at 10 K/ps from 1,900 to 700 K, at no pressure. 1 more of this film's cells was dropped for beginning to crystallise. r²SCAN relaxed the cells to zero pressure, though a cube keeps a shear stress of about 1 GPa, and aged them: it put a vacancy (neutral, and +2) or a proton at each O, or a hydride beside each metal atom, relaxed, undid that and relaxed again, and kept any form that was over 0.04 eV lower with no O–O or metal–metal bond. A wider search can still find lower ones. A sputtered or ALD film isn't made so, and its structure may differ.", "known_errors": "At 34 sites r²SCAN's search was repeated with twice the effort and another seed. Of their 50 lowest barriers, 37 stayed within 0.05 eV. The rest moved by a median of 24%, and three several-fold, mostly as the defect began in another form. At the full cutoff and with opposite finite differences, 12 hops' r²SCAN prefactors moved by 0.08 of a decade (root mean square; 20%), but the harmonic approximation itself wasn't tested. Converged again in cells eight times as large, in r²SCAN at the lower cutoff, 61 barriers moved by 0.10 eV (root mean square; 12% of their mean), and most where the defect rearranges the film widely. Nine more had saddles whose filled level lay over r²SCAN's conduction edge or within 0.3 eV of it, and at least four of those ionised. Even with their electrons kept at the defect, the nine fell by 25% on average (17% in HSE06 at those structures), and two by over 75%. At the same structures, 31 r²SCAN barriers differed in VASP by 0.05 eV (root mean square; 6%). Against the RPA at the same structures, 36 barriers of defects with H were on average 12% lower in r²SCAN, and 7 to 8% in HSE06 and DD-PBE0, while HISS's scattered by 12%. For 24 of bare vacancies, the root mean square difference was 5% in HSE06 and DD-PBE0, 10% in r²SCAN and 14% in HISS. ", "lab_check": "We found no measured barrier or rate that is known to be this defect's, so these values are unchecked. Models of films' anneals and transistors' drift that were built on like calculations have missed their tests against measurements.", "cell": {"atoms": "In36 Ga12 Zn24 O96", "side_Å": 13.04, "film's_density_g/cm³": 6.19}, "site": "cell 3, site 82 (In3), an O that was chosen at random, apart from its cell's others", "charges": [{"charge": "+2", "start": {"vacant_O_site_in_the_perfect_film,_which_isn't_the_chosen_one": {"its_metals_(and_how_many_O_each_has)": "In at 2.05 Å (6 O), In at 2.11 Å (5 O), In at 2.20 Å (6 O)", "Bader_charge_e": -1.28, "electron's_potential_energy_over_the_mean_at_O_eV": -0.0}}, "search": "21 relaxations at neighbouring places, 46 NEBs and 61 saddles", "hops": [{"hop": "the vacancy moves", "saddles_on_the_way": 4, "at_the_highest": "a rearrangement on the way", "film's_change": {"furthest_move": "O by 2.17 Å", "move_over_0.5_Å": "6 O, 2 Zn and 2 In", "bonds_broken": "5 In–O and 5 Zn–O", "bonds_made": "7 In–O"}, "saddle": {"its_unstable_mode_moves_most": "In", "moving_O's_metals": "Zn at 1.97 Å (3 O), In at 2.11 Å (5 O), In at 2.34 Å (6 O)", "atoms_within_3.5_Å_of_the_moving_O_xyz": "O 0.00 0.00 0.00; Zn -1.36 -1.42 0.04; In 0.14 0.08 -2.11; In -0.73 0.74 2.09; In 2.48 1.35 0.54; O -2.83 -0.44 -0.69; O 1.24 1.65 2.23; O -0.70 -1.49 2.62; O -0.82 1.95 -2.26; O 1.18 2.97 -0.20; O -0.06 -2.22 -2.33; In -2.59 1.44 -1.45; O -0.91 -3.19 0.50; O 3.27 -0.51 1.02", "imaginary_wavenumber_cm⁻¹": 61}, "end": {"metals_about_the_emptied_site": "In4"}, "end_over_the_start_eV": {"r²SCAN": -0.19, "HSE06": -0.05, "DD-PBE0": -0.03, "HISS": 0.17, "HSE06, relaxed": -0.05}, "barrier_eV": {"r²SCAN": 0.39, "HSE06": 0.48, "DD-PBE0": 0.49, "HISS": 0.58, "HSE06, relaxed": 0.47}, "barrier's_range_across_methods": {"eV": 0.19, "percent_of_their_mean": 39}, "zero-point_change_eV": -0.04, "other_saddles_that_slow_it": [{"over_r²SCAN's_highest_eV": {"r²SCAN": -0.06, "HSE06": -0.11, "DD-PBE0": -0.11, "HISS": -0.14}, "imaginary_wavenumber_cm⁻¹": 36, "zero-point_change_eV": -0.03, "prefactor_THz": {"100 °C": 51.0, "250 °C": 48.0, "400 °C": 47.0}}, {"over_r²SCAN's_highest_eV": {"r²SCAN": -0.08, "HSE06": -0.11, "DD-PBE0": -0.1, "HISS": -0.05}, "imaginary_wavenumber_cm⁻¹": 88, "zero-point_change_eV": -0.03, "prefactor_THz": {"100 °C": 11.0, "250 °C": 9.6, "400 °C": 9.2}}, {"over_r²SCAN's_highest_eV": {"r²SCAN": -0.12, "HSE06": -0.13, "DD-PBE0": -0.12, "HISS": -0.04}, "imaginary_wavenumber_cm⁻¹": 88, "zero-point_change_eV": -0.03, "prefactor_THz": {"100 °C": 5.8, "250 °C": 5.1, "400 °C": 4.9}}], "rates": {"100 °C": {"prefactor_THz": 71.0, "log10_of_the_rate_per_second": {"r²SCAN": 8.2, "HSE06": 7.1, "DD-PBE0": 7.0, "HISS": 5.2, "HSE06, relaxed": 7.3}, "range_in_decades": 3.0}, "250 °C": {"prefactor_THz": 63.0, "log10_of_the_rate_per_second": {"r²SCAN": 9.5, "HSE06": 8.8, "DD-PBE0": 8.7, "HISS": 7.3, "HSE06, relaxed": 8.9}, "range_in_decades": 2.2}, "400 °C": {"prefactor_THz": 60.0, "log10_of_the_rate_per_second": {"r²SCAN": 10.2, "HSE06": 9.6, "DD-PBE0": 9.5, "HISS": 8.4, "HSE06, relaxed": 9.7}, "range_in_decades": 1.7}}, "notes": ["Its rates count the other saddles given too, while the barrier and the prefactor beside them are those of r²SCAN's highest alone. A height over it is from single points at both saddles, as the search left them, with spin tested only at a narrow gap. Relaxed HSE06 takes HSE06's."]}, {"hop": "the vacancy moves", "saddles_on_the_way": 3, "film's_change": {"furthest_move": "O by 2.15 Å", "move_over_0.5_Å": "5 O, 1 Zn and 1 In", "bonds_broken": "4 In–O and 3 Zn–O", "bonds_made": "5 In–O and 2 Zn–O"}, "saddle": {"its_unstable_mode_moves_most": "O", "moving_O's_metals": "In at 2.05 Å (5 O), In at 2.07 Å (5 O)", "atoms_within_3.5_Å_of_the_moving_O_xyz": "O 0.00 0.00 0.00; In -0.65 -1.72 0.91; In -0.84 1.89 -0.08; In -0.20 -1.62 -2.17; O 0.99 0.08 -2.57; O -1.97 1.16 -1.75; O 0.69 -2.77 -0.67; In 2.37 -0.41 1.74; O 0.85 -1.69 2.33; In 2.26 1.37 -1.47; O 0.59 2.71 -1.55; O 3.20 0.34 0.03; O -1.98 1.95 1.76; O -2.06 -1.22 2.37", "imaginary_wavenumber_cm⁻¹": 89}, "end": {"metals_about_the_emptied_site": "In4"}, "end_over_the_start_eV": {"r²SCAN": 0.21, "HSE06": 0.44, "DD-PBE0": 0.47, "HISS": 0.8, "HSE06, relaxed": 0.44}, "barrier_eV": {"r²SCAN": 0.45, "HSE06": 0.54, "DD-PBE0": 0.55, "HSE06, relaxed": 0.56}, "barrier's_range_across_methods": {"eV": 0.22, "percent_of_their_mean": 39}, "zero-point_change_eV": -0.04, "other_saddles_that_slow_it": [{"over_r²SCAN's_highest_eV": {"r²SCAN": -0.06, "HSE06": -0.06, "DD-PBE0": -0.06, "HISS": -0.09}, "imaginary_wavenumber_cm⁻¹": 61, "zero-point_change_eV": -0.04, "prefactor_THz": {"100 °C": 71.0, "250 °C": 63.0, "400 °C": 60.0}}, {"over_r²SCAN's_highest_eV": {"r²SCAN": -0.12, "HSE06": -0.17, "DD-PBE0": -0.17, "HISS": -0.22}, "imaginary_wavenumber_cm⁻¹": 36, "zero-point_change_eV": -0.03, "prefactor_THz": {"100 °C": 51.0, "250 °C": 48.0, "400 °C": 47.0}}], "rates": {"100 °C": {"prefactor_THz": 110.0, "log10_of_the_rate_per_second": {"r²SCAN": 7.8, "HSE06": 6.6, "DD-PBE0": 6.5, "HISS": 5.0, "HSE06, relaxed": 6.4}, "range_in_decades": 2.8}, "250 °C": {"prefactor_THz": 100.0, "log10_of_the_rate_per_second": {"r²SCAN": 9.5, "HSE06": 8.6, "DD-PBE0": 8.5, "HISS": 7.5, "HSE06, relaxed": 8.5}, "range_in_decades": 2.0}, "400 °C": {"prefactor_THz": 97.0, "log10_of_the_rate_per_second": {"r²SCAN": 10.3, "HSE06": 9.7, "DD-PBE0": 9.7, "HISS": 8.9, "HSE06, relaxed": 9.6}, "range_in_decades": 1.5}}, "notes": ["In HISS there is little or no barrier back, so the end wouldn't last.", "Its rates count the other saddles given too, while the barrier and the prefactor beside them are those of r²SCAN's highest alone. A height over it is from single points at both saddles, as the search left them, with spin tested only at a narrow gap. Relaxed HSE06 takes HSE06's."]}, {"hop": "the vacancy moves", "saddles_on_the_way": 1, "film's_change": {"furthest_move": "O by 1.76 Å", "move_over_0.5_Å": "3 O and 1 Zn", "bonds_broken": "1 In–O and 3 Zn–O", "bonds_made": "1 In–O and 2 Zn–O"}, "saddle": {"its_unstable_mode_moves_most": "O", "moving_O's_metals": "In at 1.99 Å (5 O), In at 2.08 Å (5 O)", "atoms_within_3.5_Å_of_the_moving_O_xyz": "O 0.00 0.00 0.00; In -0.51 0.21 -1.91; In 1.51 1.27 0.67; Zn -2.39 -1.69 -0.21; O -1.03 -2.13 -1.88; O 2.71 -0.31 1.41; O 0.47 1.81 2.51; O 0.38 3.14 0.11; In -1.54 1.03 2.63; O -1.58 2.08 -2.07; O -1.42 -1.19 2.96; O 1.01 1.12 -3.15", "imaginary_wavenumber_cm⁻¹": 55}, "end": {"metals_about_the_emptied_site": "In3Zn"}, "end_over_the_start_eV": {"r²SCAN": -0.11, "HSE06": -0.06, "DD-PBE0": -0.06, "HISS": -0.09, "HSE06, relaxed": -0.05}, "barrier_eV": {"r²SCAN": 0.47, "HSE06": 0.52, "DD-PBE0": 0.52, "HISS": 0.54, "HSE06, relaxed": 0.52}, "barrier's_range_across_methods": {"eV": 0.07, "percent_of_their_mean": 13}, "zero-point_change_eV": -0.01, "rates": {"100 °C": {"prefactor_THz": 9.3, "log10_of_the_rate_per_second": {"r²SCAN": 6.6, "HSE06": 6.0, "DD-PBE0": 6.0, "HISS": 5.7, "HSE06, relaxed": 5.9}, "range_in_decades": 0.9}, "250 °C": {"prefactor_THz": 9.7, "log10_of_the_rate_per_second": {"r²SCAN": 8.4, "HSE06": 8.0, "DD-PBE0": 8.0, "HISS": 7.8, "HSE06, relaxed": 8.0}, "range_in_decades": 0.6}, "400 °C": {"prefactor_THz": 9.8, "log10_of_the_rate_per_second": {"r²SCAN": 9.4, "HSE06": 9.1, "DD-PBE0": 9.1, "HISS": 8.9, "HSE06, relaxed": 9.1}, "range_in_decades": 0.5}}}]}, {"charge": "0", "start": {"vacant_O_site_in_the_perfect_film": {"its_metals_(and_how_many_O_each_has)": "In at 2.03 Å (5 O), In at 2.05 Å (6 O), In at 2.08 Å (6 O)", "Bader_charge_e": -1.27, "electron's_potential_energy_over_the_mean_at_O_eV": 0.18}, "trapped_electrons": {"of_the_highest_filled_level": "In with 5 O has 18% (and gains 0.57 e), In with 5 O has 14% (and gains 0.45 e), In with 5 O has 6% (and gains 0.19 e)", "closest_of_those_metals": "In–In at 3.15 Å, against 3.71 in the perfect film"}}, "search": "13 relaxations at neighbouring places, 10 NEBs and 12 saddles", "ionising": "It can give electrons to the conduction band. In r²SCAN the lowest such way found has its top 0.97 eV over the start. That is only an upper bound, and has no rate, since the band lies well over its true edge at this k-point. That way is lower than any hop that was found at this charge, so in r²SCAN it would probably ionise first.", "hops": [{"hop": "the vacancy moves", "saddles_on_the_way": 1, "film's_change": {"furthest_move": "O by 2.48 Å", "move_over_0.5_Å": "2 O", "bonds_broken": "2 In–O and 1 Zn–O", "bonds_made": "1 In–O and 1 Zn–O"}, "saddle": {"its_unstable_mode_moves_most": "O", "moving_O's_metals": "In at 2.03 Å (5 O), In at 2.06 Å (5 O), In at 2.54 Å (5 O)", "atoms_within_3.5_Å_of_the_moving_O_xyz": "O 0.00 0.00 0.00; In 0.29 0.60 -1.91; In 0.54 -1.35 1.47; In -0.65 1.86 1.60; O 0.44 0.37 2.67; In -2.69 0.96 -0.49; O -1.01 -0.81 -2.87; O -1.38 1.90 -2.16; O 1.68 2.12 -1.89; O -1.11 -2.55 1.92; O 0.89 3.17 0.88", "imaginary_wavenumber_cm⁻¹": 168}, "end": {"trapped_electrons": {"of_the_highest_filled_level": "In with 5 O has 20% (and gains 0.68 e), In with 4 O has 13% (and gains 0.39 e)", "closest_of_those_metals": "In–In at 2.86 Å, against 3.45 in the perfect film"}, "metals_about_the_emptied_site": "In3"}, "end_over_the_start_eV": {"r²SCAN": -0.38, "HSE06": -0.46, "DD-PBE0": -0.47, "HISS": -0.62, "HSE06, relaxed": -0.46}, "barrier_eV": {"r²SCAN": 1.28, "HSE06": 1.45, "DD-PBE0": 1.52, "HISS": 1.74, "HSE06, relaxed": 1.49}, "barrier's_range_across_methods": {"eV": 0.46, "percent_of_their_mean": 31}, "zero-point_change_eV": -0.03, "rates": {"100 °C": {"prefactor_THz": 88.0, "log10_of_the_rate_per_second": {"DD-PBE0": -6.6, "HISS": -9.6}, "range_in_decades": 3.0}, "250 °C": {"prefactor_THz": 86.0, "log10_of_the_rate_per_second": {"DD-PBE0": -0.7, "HISS": -2.9}, "range_in_decades": 2.1}, "400 °C": {"prefactor_THz": 85.0, "log10_of_the_rate_per_second": {"DD-PBE0": 2.6, "HISS": 0.9}, "range_in_decades": 1.7}}, "notes": ["At the saddle, in r²SCAN, HSE06 and relaxed HSE06, the highest filled level lies over the conduction edge or within 0.3 eV of it, so in a larger cell the band may take its electrons."]}]}], "note_on_the_runs": "A run of rough relaxations has up to four, with the time of all and the steps of the longest.", "run_times": ["rough r²SCAN relaxations of a search, in our DFT code, 11 runs (167 atoms): 110 to 542 s each on 8 vCPUs (AMD EPYC, Intel Xeon).", "rough r²SCAN bands, with their saddles and descents, in our DFT code, 56 runs (167 atoms): 241 to 1,980 s each on 8 vCPUs (AMD EPYC, Intel Xeon).", "r²SCAN saddle search and single point, in our DFT code, 5 runs (167 atoms): 190 to 315 s each on 8 vCPUs (AMD EPYC).", "single points in HSE06, DD-PBE0, HISS, with the search for lower states, in our DFT code (167 atoms): 58 s on one H100.", "HSE06 saddle search and single point, in our DFT code (167 atoms): 42 s on one H100.", "r²SCAN relaxation and single point, in our DFT code, 4 runs (167 atoms): 251 to 287 s each on 8 vCPUs (AMD EPYC).", "single points in HSE06, DD-PBE0, HISS, with the search for lower states, in our DFT code, 7 runs (167 atoms): 38 to 97 s each on one H200.", "HSE06 relaxation and single point, in our DFT code, 4 runs (167 atoms): 21 to 39 s each on one H200.", "the whole cell's rough r²SCAN force constants, by finite differences, in our DFT code, 5 runs (167 atoms): 158 to 217 s each on one H200.", "the whole cell's rough r²SCAN force constants, by finite differences, in our DFT code, 4 runs (167 atoms): 184 to 207 s each on one H100.", "HSE06 saddle search and single point, in our DFT code, 3 runs (167 atoms): 31 to 40 s each on one H200.", "single points in r²SCAN, HSE06, DD-PBE0, HISS, with the search for lower states, in our DFT code, 5 runs (167 atoms): 42 to 70 s each on one H100."]}